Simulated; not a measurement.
{"formula": "TlAlP2S7", "space_group": "C2", "property": "effective masses", "method": {"name": "r²SCAN without spin–orbit coupling or phonons, as the bare bands' conductivity masses, averaged over each edge's carriers at 300 K", "program": "The DFT code and BoltzTraP2 26.3.1", "known_error": "In our tests against HSE06 with spin–orbit coupling, r²SCAN's mean masses were 8% off for the electrons of 12 semiconductors and 13% off for the holes of nine, which were mostly too light."}, "notes": ["A carrier's mass is the harmonic mean over directions.", "The distance to the next band is the least at one k-point, among the states within 0.1 eV of the edge.", "Spin–orbit coupling on its heavy atoms can change the masses markedly.", "Coordinates of k are in the reciprocal axes of the conventional cell.", "The remaining notes are on the crystal's structure and ground state.", "The gap in r²SCAN is typically 20 to 30% too narrow, by our tests."], "values": {"electron_mass_mₑ": 0.83, "electron_masses_by_direction_mₑ": {"at 15° from [101]": 0.53, "along [10−1]": 0.74, "along b": 2.5}, "electron_density_of_states_mass_mₑ": 0.97, "effective_density_of_conduction_states_at_300_K_per_cm3": 2.4e+19, "conduction_bottom_at": "Γ", "distance_to_the_next_conduction_band_eV": 0.38, "hole_mass_mₑ": 1.7, "hole_masses_by_direction_mₑ": {"at 2° from c": 1.0, "along b": 1.9, "at 2° from the normal to the bc plane": 3.7}, "hole_density_of_states_mass_mₑ": 2.2, "effective_density_of_valence_states_at_300_K_per_cm3": 8.1e+19, "valence_top_at": "zone-boundary point k = (0, 0, 0.5)", "distance_to_the_next_valence_band_eV": 0.27}, "structure": {"cell": {"a": 8.556, "b": 9.655, "c": 6.385, "beta": 96.86}, "sites": [["Tl", "2a", 0, 0, 0], ["Al", "2b", 0, 0.6035, 0.5], ["P", "4c", 0.2025, 0.2567, 0.5768], ["S", "2b", 0, 0.1274, 0.5], ["S", "4c", 0.1454, 0.4305, 0.726], ["S", "4c", 0.1634, 0.6304, 0.2214], ["S", "4c", 0.1808, 0.7746, 0.6785]], "relaxed_in": "r²SCAN", "starting_structure": "a guess, made by putting other elements into another crystal's structure, and relaxing or resizing it with learned potentials"}, "ground_state": {"method": "r²SCAN", "program": "dft", "energy_above_hull_meV_per_atom": 1, "magnetic_order": "none"}, "run_times": {"this_property": ["r²SCAN single point with band energies, 5 runs (11 atoms, 36 k-points): from 11 s (bands at 72 k-points) to 47 s (bands at 320 k-points) on 16 vCPUs (Intel Xeon), summing to 1.9 min.", "BoltzTraP2, band interpolation and Boltzmann transport (11 atoms, 5 bands, 581 irreducible k-points): 7 s on 4 vCPUs (AMD EPYC).", "Together these used 32 vCPU-minutes."]}}